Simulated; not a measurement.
{"film": "amorphous In–Ti oxide (In:Ti = 5:1)", "defect": "an oxygen vacancy", "series": "Oxygen vacancies in amorphous In–Ti oxide (In:Ti = 5:1), from site to site", "method": "Plane-wave PAW DFT in our DFT code, at the one k-point (¼, ¼, ¼) and at the film's own fixed lattice. r²SCAN found the structures, with the middle of a smooth cutoff at 330 eV in the searches and then at 540 eV. HSE06, DD-PBE0 and HISS are single points at those structures, at 510 eV. DD-PBE0 has 1/ε∞ = 0.24 of exact exchange, by the film's calculated ε∞, and HISS is a double range-separated hybrid. An even number of electrons was relaxed without spin, and then tested for a lower magnetic state in r²SCAN, but in the hybrids' single points only at saddles with a narrow gap, and where Ti has about a fifth or more of r²SCAN's highest filled level. \"HSE06, relaxed\" is no single point, but has each structure converged again in HSE06. At each charge DFT relaxed starting structures about the site, and for a full shell that stayed there a learned potential proposed more. The lowest form at the site was taken, which needn't be the lowest in the cell. Where hops were searched, it then settled, step by step, into any lower minimum that it reaches with its electrons kept, either over less than 0.2 eV or, if that minimum is no hop away, by a way no higher than its lowest hop. Values are for the settled form unless they say otherwise. No search was made for single electrons on one or two Ti ions, which r²SCAN may not hold. A vacancy lies at that O site of the perfect film which is left over when all O are matched to those by the least movement, so it can move while trapped electrons stay on some of the same metals. An ionised one often settles at another site, and its main level then includes that move. Annealing, which wasn't done, would let an ionised one find lower sites and the glass close up further about it, and so raise its levels. Where no other start held two electrons, some moved metals or an O by 1 to 3 Å to make room for them, and how fast such a form arises is unknown. A hop moves an O or H by over 1.5 Å to another site, or changes what an H is bonded to. It keeps any trapped electrons at every minimum and saddle on its way, and in r²SCAN has a barrier back of at least 0.15 eV. Its barrier is r²SCAN's highest saddle over the start, with no zero-point energy or correction for images. Where it has several, those within 0.1 eV of that one were tested too, and some lower ones, as where its prefactor is large. Its rate adds the waiting time over any of them that lengthens the wait by a quarter or more in some method. An untested one may still be the slowest. A rate is along that one way, and counts no time in any minimum but the start. A hop's end may fall further. A single hop may be undone, so these aren't the activation energies of diffusion. Climbing-image nudged elastic bands (NEBs) ran towards the likeliest neighbouring minima. A saddle was sought at each hump, and any that converged was relaxed down both sides, until saddles, or NEBs with no hump, joined the two ends, or a few rounds had run. The lowest hops found are given, with each sort of end in turn. Rates are from harmonic transition-state theory with quantum modes and no thermal expansion, times Skodje and Truhlar's tunnelling factor for a parabolic barrier. A prefactor is one saddle's rate divided by exp(−barrier/kT), so it includes the zero-point energy, which the barrier leaves out. Every method's rate has r²SCAN's prefactor, in which any other mode within 15 cm⁻¹ of zero counts as 15. The modes are the whole cell's, at the lower cutoff. Structures and charges are r²SCAN's. A metal counts as bonded to O and to H within 2.65 and 2.45 Å for In and 2.55 and 2.3 Å for Ti. A bond to O is broken or made if it passes that by 0.15 Å on both sides. Coordinates are in Å from the O, the vacant site, the H or the middle of two H.", "film's_making": "The film is modelled by 6 cubic and periodic cells of 155 atoms, with no surface and no hydrogen of their own. They're fully oxidised (In at +3, Ti at +4), so no cation dopes them, and they have no carriers. A learned potential cooled each from a melt, at 30 K/ps from 1,900 to 700 K, at no pressure. Its cations began mixed at random, and cells so small can't show whether they would separate. 1 more of this film's cells was dropped for beginning to crystallise. r²SCAN relaxed the cells to zero pressure, though a cube keeps a shear stress, mostly of 1 to 2 GPa, and aged them: it put a vacancy (neutral, and +2) or a proton at each O, or a hydride beside each metal atom, relaxed, undid that and relaxed again, and kept forms that were over 0.04 eV lower with no O–O or metal–metal bond. A wider search can still find lower ones. A sputtered or ALD film isn't made so, and its structure may differ.", "known_errors": "A random sample of defects was repeated, across some tens of amorphous oxides of In or Sn with various other cations. At the same structures, 55 r²SCAN barriers differed in VASP by 0.04 eV (root mean square; 5% of their mean). Against the RPA at the same structures, 227 barriers differed by 14% of their mean in r²SCAN, 8% in HSE06, 7% in DD-PBE0 and 18% in HISS (root mean squares). On average r²SCAN's were 7% lower, and HISS's 7% higher. The following tests are of the same methods in amorphous In–Ga–Zn oxides, and not in this film. At 34 sites r²SCAN's search was repeated with twice the effort and another seed. Of their 50 lowest barriers, 37 stayed within 0.05 eV. The rest moved by a median of 24%, and three several-fold, mostly as the defect began in another form. At the full cutoff and with opposite finite differences, 12 hops' r²SCAN prefactors moved by 0.08 of a decade (root mean square; 20%), but the harmonic approximation itself wasn't tested. Converged again in cells eight times as large, in r²SCAN at the lower cutoff, 61 barriers moved by 0.10 eV (root mean square; 12% of their mean), and most where the defect rearranges the film widely. Nine more had saddles whose filled level lay over r²SCAN's conduction edge or within 0.3 eV of it, and at least four of those ionised. Even with their electrons kept at the defect, the nine fell by 25% on average (17% in HSE06 at those structures), and two by over 75%. ", "lab_check": "Nothing that this method gives for defects in this film has been checked against measurements. Against six measured amorphous oxides with Sn or Mg, HSE06's gaps were on average 31% too narrow, and HISS's and DD-PBE0's 12 and 15% off (root mean squares). What follows is of the same method in oxides of In, Ga and Zn alone. We found no measured barrier or rate that is known to be this defect's, so these values are unchecked. Models of films' anneals and transistors' drift that were built on like calculations have missed their tests against measurements.", "cell": {"atoms": "In50 Ti10 O95", "side_Å": 12.61, "film's_density_g/cm³": 6.37}, "site": "cell 5, site 85 (In3Ti), an O that was chosen at random, apart from its cell's others", "charges": [{"charge": "+2", "start": {"vacant_O_site_in_the_perfect_film,_which_isn't_the_chosen_one": {"its_metals_(and_how_many_O_each_has)": "In at 2.10 Å (6 O), In at 2.13 Å (6 O), In at 2.22 Å (5 O), In at 2.28 Å (6 O)", "Bader_charge_e": -1.29, "electron's_potential_energy_over_the_mean_at_O_eV": 0.11}}, "search": "22 relaxations at neighbouring places, 50 NEBs and 61 saddles", "hops": [{"hop": "the vacancy moves", "saddles_on_the_way": 4, "film's_change": {"furthest_move": "O by 2.64 Å", "move_over_0.5_Å": "5 O and 1 In", "bonds_broken": "5 In–O and 1 Ti–O", "bonds_made": "10 In–O and 1 Ti–O"}, "saddle": {"its_unstable_mode_moves_most": "O", "moving_O's_metals": "In at 2.04 Å (6 O), In at 2.12 Å (6 O), In at 2.17 Å (7 O)", "atoms_within_3.5_Å_of_the_moving_O_xyz": "O 0.00 0.00 0.00; In -1.08 -1.39 -1.03; In 1.60 1.33 0.41; In -0.53 -0.55 2.03; O -0.25 1.83 1.71; O -2.14 -1.39 0.88; O 1.96 -0.20 1.87; O 2.67 -0.11 -0.89; O 0.17 -1.33 -2.73; O 0.64 -2.93 -0.52; In 2.45 -1.88 0.37; In -1.85 2.59 0.54; O 1.30 1.94 -2.41", "imaginary_wavenumber_cm⁻¹": 76}, "end": {"metals_about_the_emptied_site": "In4"}, "end_over_the_start_eV": {"r²SCAN": -0.7, "HSE06": -0.37, "DD-PBE0": -0.4, "HISS": -0.07, "HSE06, relaxed": -0.36}, "barrier_eV": {"r²SCAN": 0.47, "HSE06": 0.81, "DD-PBE0": 0.79, "HISS": 1.2, "HSE06, relaxed": 0.81}, "barrier's_range_across_methods": {"eV": 0.73, "percent_of_their_mean": 90}, "zero-point_change_eV": -0.11, "other_saddles_that_slow_it": [{"over_r²SCAN's_highest_eV": {"r²SCAN": -0.13, "HSE06": -0.41, "DD-PBE0": -0.4, "HISS": -0.66}, "imaginary_wavenumber_cm⁻¹": 90, "zero-point_change_eV": -0.02, "prefactor_THz": {"100 °C": 35.0, "250 °C": 34.0, "400 °C": 34.0}}, {"over_r²SCAN's_highest_eV": {"r²SCAN": -0.15, "HSE06": -0.58, "DD-PBE0": -0.56, "HISS": -1.04}, "imaginary_wavenumber_cm⁻¹": 54, "zero-point_change_eV": 0.02, "prefactor_THz": {"100 °C": 5.6, "250 °C": 6.6, "400 °C": 7.1}}, {"over_r²SCAN's_highest_eV": {"r²SCAN": -0.24, "HSE06": -0.55, "DD-PBE0": -0.53, "HISS": -0.91}, "imaginary_wavenumber_cm⁻¹": 44, "zero-point_change_eV": -0.01, "prefactor_THz": {"100 °C": 4.1, "250 °C": 4.0, "400 °C": 4.0}}], "rates": {"100 °C": {"prefactor_THz": 970.0, "log10_of_the_rate_per_second": {"r²SCAN": 8.1, "HSE06": 4.1, "DD-PBE0": 4.4, "HISS": -1.2, "HSE06, relaxed": 4.0}, "range_in_decades": 9.3}, "250 °C": {"prefactor_THz": 610.0, "log10_of_the_rate_per_second": {"r²SCAN": 9.5, "HSE06": 7.0, "DD-PBE0": 7.2, "HISS": 3.2, "HSE06, relaxed": 6.9}, "range_in_decades": 6.2}, "400 °C": {"prefactor_THz": 500.0, "log10_of_the_rate_per_second": {"r²SCAN": 10.2, "HSE06": 8.6, "DD-PBE0": 8.8, "HISS": 5.7, "HSE06, relaxed": 8.6}, "range_in_decades": 4.5}}, "notes": ["Its rates count the other saddles given too, while the barrier and the prefactor beside them are those of r²SCAN's highest alone. A height over it is from single points at both saddles, as the search left them, with spin tested only at a narrow gap. Relaxed HSE06 takes HSE06's."]}, {"hop": "the vacancy moves", "saddles_on_the_way": 3, "at_the_highest": "a rearrangement on the way", "film's_change": {"furthest_move": "O by 3.31 Å", "move_over_0.5_Å": "7 O and 3 In", "bonds_broken": "7 In–O", "bonds_made": "9 In–O"}, "saddle": {"its_unstable_mode_moves_most": "O", "moving_O's_metals": "In at 2.01 Å (6 O), In at 2.02 Å (5 O)", "atoms_within_3.5_Å_of_the_moving_O_xyz": "O 0.00 0.00 0.00; In -0.50 -0.71 1.81; In -1.13 0.69 -1.52; O 0.00 -1.01 -2.33; In -0.50 -2.45 -0.93; O 1.97 -0.80 1.81; O -1.41 1.25 2.18; O -0.01 -2.78 1.06; O -2.40 -1.63 -1.05; O -0.65 2.87 -1.22; In 3.22 0.39 0.65; In 2.04 -1.19 -2.42", "imaginary_wavenumber_cm⁻¹": 70}, "end": {"metals_about_the_emptied_site": "In4"}, "end_over_the_start_eV": {"r²SCAN": -0.2, "HSE06": -0.03, "DD-PBE0": -0.04, "HISS": 0.16, "HSE06, relaxed": -0.08}, "barrier_eV": {"r²SCAN": 0.65, "HSE06": 0.68, "DD-PBE0": 0.68, "HISS": 0.75, "HSE06, relaxed": 0.65}, "barrier's_range_across_methods": {"eV": 0.1, "percent_of_their_mean": 15}, "zero-point_change_eV": -0.02, "other_saddles_that_slow_it": [{"over_r²SCAN's_highest_eV": {"r²SCAN": -0.09, "HSE06": 0.06, "DD-PBE0": 0.05, "HISS": 0.17}, "imaginary_wavenumber_cm⁻¹": 66, "zero-point_change_eV": -0.06, "prefactor_THz": {"100 °C": 31.0, "250 °C": 24.0, "400 °C": 21.0}}], "rates": {"100 °C": {"prefactor_THz": 15.0, "log10_of_the_rate_per_second": {"r²SCAN": 4.4, "HSE06": 3.4, "DD-PBE0": 3.5, "HISS": 1.0, "HSE06, relaxed": 3.7}, "range_in_decades": 3.4}, "250 °C": {"prefactor_THz": 14.0, "log10_of_the_rate_per_second": {"r²SCAN": 6.9, "HSE06": 6.1, "DD-PBE0": 6.2, "HISS": 4.5, "HSE06, relaxed": 6.3}, "range_in_decades": 2.4}, "400 °C": {"prefactor_THz": 13.0, "log10_of_the_rate_per_second": {"r²SCAN": 8.2, "HSE06": 7.6, "DD-PBE0": 7.7, "HISS": 6.4, "HSE06, relaxed": 7.8}, "range_in_decades": 1.8}}, "notes": ["Its rates count the other saddle given too, while the barrier and the prefactor beside them are those of r²SCAN's highest alone. A height over it is from single points at both saddles, as the search left them, with spin tested only at a narrow gap. Relaxed HSE06 takes HSE06's."]}, {"hop": "the vacancy moves", "saddles_on_the_way": 3, "film's_change": {"furthest_move": "O by 2.08 Å", "move_over_0.5_Å": "6 O and 2 In", "bonds_broken": "5 In–O and 1 Ti–O", "bonds_made": "9 In–O"}, "saddle": {"its_unstable_mode_moves_most": "O", "moving_O's_metals": "In at 2.07 Å (5 O), In at 2.19 Å (6 O), In at 2.44 Å (7 O)", "atoms_within_3.5_Å_of_the_moving_O_xyz": "O 0.00 0.00 0.00; In -0.37 1.33 -1.55; In -0.24 1.46 1.62; In 0.83 -2.28 0.24; Ti -2.45 -0.81 0.47; O 0.85 -1.51 2.14; In 2.69 0.53 0.28; O -1.45 2.37 -0.05; O -2.14 0.24 1.89; O -1.44 -2.31 0.91; O 2.59 -1.26 -0.64; O 1.79 2.22 1.13; O 0.04 -0.23 -3.07; O 0.60 -2.55 -1.91", "imaginary_wavenumber_cm⁻¹": 152}, "end": {"metals_about_the_emptied_site": "In2Ti"}, "end_over_the_start_eV": {"r²SCAN": 0.48, "HSE06": 0.68, "DD-PBE0": 0.66, "HISS": 0.93}, "barrier_eV": {"r²SCAN": 0.68, "HSE06": 0.89, "DD-PBE0": 0.88, "HISS": 1.14, "HSE06, relaxed": 0.91}, "barrier's_range_across_methods": {"eV": 0.46, "percent_of_their_mean": 52}, "zero-point_change_eV": -0.06, "rates": {"100 °C": {"prefactor_THz": 4.9, "log10_of_the_rate_per_second": {"r²SCAN": 3.5, "HSE06": 0.7, "DD-PBE0": 0.8, "HISS": -2.8, "HSE06, relaxed": 0.4}, "range_in_decades": 6.3}, "250 °C": {"prefactor_THz": 3.7, "log10_of_the_rate_per_second": {"r²SCAN": 6.0, "HSE06": 4.0, "DD-PBE0": 4.1, "HISS": 1.5, "HSE06, relaxed": 3.8}, "range_in_decades": 4.5}, "400 °C": {"prefactor_THz": 3.3, "log10_of_the_rate_per_second": {"r²SCAN": 7.4, "HSE06": 5.9, "DD-PBE0": 5.9, "HISS": 3.9, "HSE06, relaxed": 5.7}, "range_in_decades": 3.5}}, "notes": ["At the end, relaxing in HSE06 led to another structure, with a move of 0.9 Å, so that has no value."]}]}], "note_on_the_runs": "A run of rough relaxations has up to four, with the time of all and the steps of the longest.", "run_times": ["rough r²SCAN relaxations of a search, in our DFT code, 11 runs (154 atoms): 163 to 1,408 s each on 4 vCPUs (AMD EPYC, Intel Xeon).", "rough r²SCAN bands, with their saddles and descents, in our DFT code, 59 runs (154 atoms): 169 to 3,602 s each on 4 vCPUs (AMD EPYC, Intel Xeon).", "r²SCAN saddle search and single point, in our DFT code, 3 runs (154 atoms): 359 to 1,106 s each on 8 vCPUs (AMD EPYC, Intel Xeon).", "single points in HSE06, DD-PBE0, HISS, with the search for lower states, in our DFT code, 6 runs (154 atoms): 42 to 85 s each on one H100.", "HSE06 saddle search and single point, in our DFT code, 3 runs (154 atoms): 31 to 44 s each on one H100.", "r²SCAN relaxation and single point, in our DFT code, 4 runs (154 atoms): 202 to 400 s each on 8 vCPUs (AMD EPYC, Intel Xeon).", "HSE06 relaxation and single point, in our DFT code, 3 runs (154 atoms): 27 to 33 s each on one H100.", "the whole cell's rough r²SCAN force constants, by finite differences, in our DFT code, 8 runs (154 atoms): 146 to 187 s each on one H100.", "single points in r²SCAN, HSE06, DD-PBE0, HISS, with the search for lower states, in our DFT code, 6 runs (154 atoms): 42 to 59 s each on one H100."]}